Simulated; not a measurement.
{"reaction": "Ni(CH2CHCH2)2 + SiH3N(CH3)2 → Ni(CH2CHCH2)(N(CH3)2) + SiH3CH2CHCH2", "what": "Exchange of ligands in the gas: CH2CHCH2 on Ni changes places with N(CH3)2 on the Si of SiH3N(CH3)2.", "abbreviations": {"CH2CHCH2": "allyl"}, "about": "One reaction of two uncharged molecules in the gas. The first is a precursor for atomic layer or chemical vapour deposition, a fragment of one or the product of its earlier exchanges, and the other a co-reactant, etchant, by-product or radical that it may meet. Such reactions run where doses overlap, and are only analogues of those on a surface. The reaction was listed by rule, so the same pair may react faster in another way, and its molecules may never have been made. Each is taken as a monomer, though some, such as BH3 and many of Al's, dimerise. Formulas show which atoms are joined, and no multiple bonds.", "method": {"program": "PySCF 2.15.1, in Gaussian basis sets with density fitting. Elements beyond Kr have scalar-relativistic core potentials, and lighter ones no relativity.", "search": "The learned potential OrbMol-v2 searched each molecule's shapes, conformers and spins. It sought the path from random guesses with the bonds half made, and by drawing the free molecules together, and followed each saddle down on both sides. Isomers of one complex are taken to interconvert freely.", "structures": "The lowest few forms of each molecule and the lowest path's saddles were relaxed in ωB97X-D3(BJ), in def2-TZVP with def2-SVP on C and H. So were that path's intermediates, and the reactants' complex and the deepest one where the potential binds them by over 34 kJ/mol, in one whole spin. That functional also gave the harmonic vibrations (by finite differences), the dipoles, the Mayer bond orders and the Hirshfeld charges, whose free atoms are spherical, spin-restricted Hartree–Fock ones. A structure that is marked as repeated is ωB97X-V's instead, as are its vibrations.", "energies": "Single points on those structures in def2-TZVPD, with no counterpoise correction. ωB97M-V is the main method, and each molecule has the spin that is lowest in it. Open shells are unrestricted, and so is a singlet saddle, pair's complex or molecule with a partly filled d shell, where ωB97X-D3(BJ) finds that lower. Those states were tested for stability only in that functional, from which the others start. The d⁰ molecules of Cr, Ru and Os were tested too, unless a doubt says otherwise, but are taken as open shells only where all four functionals prefer that by 8 kJ/mol or more, since exact exchange favours it. Other singlet molecules are restricted and untested. r²SCAN has no exact exchange, and usually puts barriers too low. Spin–orbit coupling is left out, but for the levels of free O, OH and halogen atoms, which are from separate first-order PBE0 runs in our DFT code.", "CCSD(T)": "On restricted Hartree–Fock orbitals with a frozen core, in def2-TZVPP, plus MP2's change on going to def2-QZVPP. It isn't extrapolated to a complete basis. Transition metals' outer s and p shells, and the d shells of Ga to Br and In to I, are correlated in these valence bases with no counterpoise correction, which overbinds their saddles and complexes (by up to 26 kJ/mol, or 39%, in a few tests in MP2).", "thermal_terms": "Ideal gases at 1 bar, of rigid rotors with unscaled harmonic vibrations, each in one conformer. The entropy of modes under about 100 cm⁻¹ is damped by Grimme's formula. All the methods share these terms.", "rates": "Transition-state theory from the free reactants over each saddle, with Eckart's tunnelling. That is in series with their meeting, as hard spheres 5 Å across, and with the products' parting, by detailed balance with such a meeting (or for a single product, with its falling apart at kT/h). They're forward rates, in the limit of high pressure, with any complex in a steady state. An error of 10 kJ/mol changes one eightfold at 300 °C. The shared entropies' error can be tenfold too, and isn't in the spread."}, "known_errors": ["Against measurements on small molecules, ωB97M-V missed three of our five marks. Its reaction enthalpies are off by 7 kJ/mol on average (8%) in 27 cases with no transition metal, which passed, and by 20 (24%) in 14 with one, which missed. Its 16 rates of abstraction are off threefold on average, which passed. Its 12 other rates are off twentyfold, and their changes between like cases by 106%, which missed. The worst are its only two of transition metals: Ti(NMe2)4 with NH3 is ten million times too slow, for no known reason, and Fe(CO)4 with H2, which changes spin, 20,000 times too fast. Its 20 activation energies are off by 7 kJ/mol (42%), which missed. In that order CCSD(T), which lacks that Ti case, is off by 6%, 16%, elevenfold, eightfold and 21%. Four more cases have no calculated rate. Nearly all the rates are of silanes and germanes, and none is of Mo, W, Ru, Rh or Ir, nor of an exchange between centres, a silylation, an addition to an oxo or a transfer of O.", "In 47 random cases with a rate, most of them small, a separate search from other random starts gave one over ten times higher in 1 (2%), by 300,000 times, and over ten times lower in 2.", "DFT refines only the potential's lowest saddle for a stage, unless that fails. "], "molecules": {"Ni(CH2CHCH2)2": {"spin": "singlet", "reacting_bonds": ["Ni–C 1.97 Å, order 0.49; summed over that group's 3 donor atoms, 1.75"], "charges_e": ["Ni +0.10"], "dipole_D": 0.0, "symmetry_number": 2}, "SiH3N(CH3)2": {"spin": "singlet", "reacting_bonds": ["Si–N 1.72 Å, order 1.11"], "charges_e": ["Si +0.34"], "dipole_D": 1.06, "symmetry_number": 1}, "Ni(CH2CHCH2)(N(CH3)2)": {"repeated": "So it was repeated in ωB97X-V, which gave any structure and vibrations here. ", "spin": "singlet", "reacting_bonds": ["Ni–N 1.76 Å, order 1.03"], "charges_e": ["Ni +0.12"], "dipole_D": 0.71, "symmetry_number": 1}, "SiH3CH2CHCH2": {"spin": "singlet", "reacting_bonds": ["Si–C 1.88 Å, order 1.03"], "charges_e": ["Si +0.31"], "dipole_D": 0.57, "symmetry_number": 1}}, "reaction_enthalpy_at_298_K_kJ_mol": {"ωB97M-V": 117.9, "PW6B95-D3(BJ)": 113.8, "PBE0-D3(BJ)": 109.5, "r²SCAN-D4": 105.7, "CCSD(T)": 101.6, "range": "16.3 kJ/mol, 15% of their mean size", "signs": "agree"}, "of_which_zero_point_kJ_mol": -3.7, "reaction_entropy_at_298_K_J_mol_K": 31.5, "ωB97M-V_reaction_free_energy_at_1_bar_kJ_mol": {"100 °C": 106.7, "200 °C": 104.4, "300 °C": 102.2, "400 °C": 100.1}, "paths": [{"whole_spin": "singlet", "tries": 176, "path": "The lowest that one search found. A lower one may exist.", "another_search": "Those tries were in two searches, of which the other gave a path that DFT didn't confirm whole.", "stages": [{"saddle_between": "the reactants' complex and an intermediate with both the old and the new bonds, by descents on the potential, whose saddle is like this one", "imaginary_mode_cm-1": "152i", "enthalpy_over_the_free_reactants_at_298_K_kJ_mol": {"ωB97M-V": 116.8, "PW6B95-D3(BJ)": 117.1, "PBE0-D3(BJ)": 115.8, "r²SCAN-D4": 115.7, "range": "1.4 kJ/mol, 1% of their mean size", "signs": "agree"}, "of_which_zero_point_kJ_mol": 10.2, "entropy_at_298_K_J_mol_K": -209.1, "parting": ["Ni–C 2.16 Å, order 0.34; summed over that group's 3 donor atoms, 0.85", "Si–N 2.00 Å, order 0.53"], "forming": ["Ni–N 1.93 Å, order 0.51", "Si–C 2.05 Å, order 0.81"], "other_bonds_between_the_two": ["Ni–Si 2.61 Å, order 0.16"], "charge_on_the_first_reactants_atoms_e": 0.19, "structure_Å": "Ni 0.00 0.00 0.00; C -0.45 0.84 -1.80; H -0.16 0.07 -2.52; H -1.43 1.29 -1.94; C 0.55 1.55 -1.11; H 0.34 2.52 -0.64; C 1.68 0.80 -0.71; H 2.05 0.00 -1.36; H 2.41 1.23 -0.02; C -0.48 -2.34 -0.44; H -0.20 -2.79 -1.39; H 0.05 -2.69 0.44; C -1.53 -1.47 -0.40; H -2.04 -1.28 -1.35; C -2.09 -0.72 0.78; H -3.01 -0.22 0.47; H -2.36 -1.44 1.57; C 0.61 -1.48 2.50; H 0.68 -1.36 3.60; H -0.27 -2.11 2.32; H 1.51 -2.02 2.15; N 0.47 -0.17 1.87; C 1.50 0.71 2.39; H 2.52 0.32 2.18; H 1.41 1.72 1.97; H 1.40 0.80 3.49; Si -1.35 0.61 2.15; H -1.25 0.13 3.57; H -2.79 1.12 2.26; H -0.75 1.95 1.83"}, {"repeated": "So it was repeated in ωB97X-V, which gave any structure and vibrations here. ", "saddle_between": "an intermediate with both the old and the new bonds and the products' complex, by descents on the potential, whose saddle is like this one", "imaginary_mode_cm-1": "19i", "enthalpy_over_the_free_reactants_at_298_K_kJ_mol": {"ωB97M-V": 101.4, "PW6B95-D3(BJ)": 97.2, "PBE0-D3(BJ)": 93.2, "r²SCAN-D4": 93.2, "range": "8.2 kJ/mol, 9% of their mean size", "signs": "agree"}, "of_which_zero_point_kJ_mol": -2.3, "entropy_at_298_K_J_mol_K": -150.7, "parting": ["Ni–C 3.41 Å, order 0.03; summed over that group's 3 donor atoms, 0.05", "Si–N 3.60 Å, order 0.03"], "forming": ["Ni–N 1.76 Å, order 0.89", "Si–C 1.89 Å, order 1.03"], "charge_on_the_first_reactants_atoms_e": 0.07, "structure_Å": "Ni 0.00 0.00 0.00; C 1.53 0.04 -3.23; H 2.30 -0.61 -3.68; H 0.49 -0.29 -3.32; C 1.85 1.18 -2.61; H 1.04 1.78 -2.18; C 3.23 1.72 -2.41; H 3.27 2.78 -2.73; H 3.96 1.17 -3.04; C -1.34 1.40 -0.62; H -1.37 1.81 -1.63; H -1.23 2.13 0.19; C -1.92 0.15 -0.36; H -2.28 -0.46 -1.21; C -1.66 -0.49 0.88; H -1.66 0.10 1.81; H -1.93 -1.55 1.01; C 1.98 -0.64 1.93; H 1.55 0.25 2.43; H 1.74 -1.53 2.54; H 3.08 -0.53 1.94; N 1.49 -0.75 0.57; C 2.03 -1.94 -0.07; H 3.13 -1.89 -0.11; H 1.66 -2.02 -1.11; H 1.76 -2.87 0.48; Si 3.84 1.68 -0.63; H 5.09 2.49 -0.55; H 2.84 2.28 0.29; H 4.17 0.30 -0.20"}], "lowest_complexes_found": [{"what": "an intermediate with both the old and the new bonds", "enthalpy_over_the_free_reactants_at_298_K_kJ_mol": {"ωB97M-V": 56.5, "PW6B95-D3(BJ)": 60.8, "PBE0-D3(BJ)": 57.3, "r²SCAN-D4": 55.6, "range": "5.2 kJ/mol, 9% of their mean size", "signs": "agree"}, "entropy_at_298_K_J_mol_K": -197.8, "parting": ["Ni–C 2.15 Å, order 0.47; summed over that group's 3 donor atoms, 0.87", "Si–N 2.16 Å, order 0.42"], "forming": ["Ni–N 1.93 Å, order 0.56", "Si–C 1.92 Å, order 0.95"], "charge_on_the_first_reactants_atoms_e": 0.24}]}], "rates": {"caution": "Some of these results are doubtful; see the notes after them.", "°C": [100, 200, 300, 400], "log10_rate_constant_cm3_per_molecule_and_s": {"ωB97M-V": [-33.7, -30.0, -27.6, -25.9], "PW6B95-D3(BJ)": [-33.7, -30.1, -27.7, -25.9], "PBE0-D3(BJ)": [-33.6, -29.9, -27.5, -25.8], "r²SCAN-D4": [-33.5, -29.9, -27.5, -25.8], "range": [0.2, 0.2, 0.2, 0.1]}, "ωB97M-V_log10_chance_per_collision": [-24.2, -20.6, -18.2, -16.5], "ωB97M-V_limited_at_300_°C_by": "a saddle", "ωB97M-V_tunnelling_factor_at_the_highest_saddle": [1.0, 1.0, 1.0, 1.0], "notes_on_the_results": {"caution": ["The other search's path has no rate, and may lie lower, so the real rate may be far higher than the one given."]}}, "doubts": ["Some of these results are doubtful; see the notes after them."], "notes_on_the_results": {"doubts": ["CCSD(T) is unsure for Ni(CH2CHCH2)2, whose T1 diagnostic is 0.046.", "CCSD(T) is unsure for Ni(CH2CHCH2)(N(CH3)2), whose T1 diagnostic is 0.057.", "The other search's path has no rate, and may lie lower, so the real rate may be far higher than the one given."]}, "run_times": ["search over shapes, conformers and spins, with the learned potential OrbMol-v2, 4 runs (12 to 18 atoms): 20 to 99 s each on 4 vCPUs (AMD EPYC, Intel Xeon).", "ωB97X-D3(BJ) relaxations and vibrations, and single points in four functionals, in PySCF, 2 runs (17 to 18 atoms): 743 to 1,261 s each on 8 vCPUs (AMD EPYC, Intel Xeon).", "ωB97X-D3(BJ) relaxations and vibrations, and single points in four functionals, in PySCF, 2 runs (12 to 13 atoms): 223 to 245 s each on 4 vCPUs (AMD EPYC, Intel Xeon).", "search for a reaction's path, with the learned potential OrbMol-v2, 2 runs (30 atoms): 1,492 to 2,060 s each on 16 vCPUs (AMD EPYC).", "ωB97X-D3(BJ) saddle search and vibrations, and single points in four functionals, in PySCF, 4 runs (30 atoms): 2,154 to 14,893 s each on 16 vCPUs (AMD EPYC, Intel Xeon).", "ωB97X-V saddle search and vibrations, and single points in four functionals, in PySCF (30 atoms): 6,894 s on 32 vCPUs (AMD EPYC).", "ωB97X-D3(BJ) relaxation of a complex, its vibrations, and single points in four functionals, in PySCF, 2 runs (30 atoms): 3,172 to 4,878 s each on 16 vCPUs (AMD EPYC, Intel Xeon).", "CCSD(T) in a triple-zeta basis, and MP2 in that and a quadruple-zeta one, in PySCF, 2 runs (17 to 18 atoms): 2,393 to 3,726 s each on 32 vCPUs (AMD EPYC).", "CCSD(T) in a triple-zeta basis, and MP2 in that and a quadruple-zeta one, in PySCF, 2 runs (12 to 13 atoms): 267 to 349 s each on 8 vCPUs (AMD EPYC).", "ωB97X-V relaxations and vibrations, and single points in four functionals, in PySCF (18 atoms): 1,005 s on 32 vCPUs (AMD EPYC)."]}